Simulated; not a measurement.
{"series": "Wet etching by H₂O₂ with HF, as an oxidant, with 3 further water molecules: Si–SiH₃, with OH or SiH₃ on the centre", "what_changes": "the number of SiH₃ groups on the centre", "about": "These values are gathered from the members' own records, and the series may have further members that aren't given here. A pair of members is compared in the methods that have both. The methods disagree on it if two put it in opposite orders, each by more than any stated margin, and it's otherwise too close to tell if one is within that margin. Signs are counted likewise. A percentage is null where the mean size is within the margin. Agreement between methods doesn't show that they're right.", "quantities": [{"quantity": "the free-energy barrier at 25 °C, in kJ/mol, as the largest rise from the separate reactants, their complex or an intermediate", "methods_and_checks": ["Each cluster is a free molecule, whose name gives the bond that breaks after a dash, or as atoms 1 and 2 of its SMILES, and one step's rate isn't a film's etch rate. The functionals' values are def2-TZVPD single points by PySCF 2.15.1, in SMD water unless another continuum is named, on B3LYP-D4's structures, which a learned potential proposed, and with B3LYP-D4's vibrations. Any CCSD(T) is Psi4 1.11's DLPNO, with MP2's correction to the basis limit and ωB97M-V's solvation. The separate reactants are the cluster alone, and the etchant with its waters, each at 1 mol/L but for water, which is pure. Every method's barrier is along the path whose top is the lowest found by ωB97M-V, though it may start from a minimum beside that path, and every method's highest free energy is on that same path, which needn't be the lowest by the other methods. These calculations missed their check against measurements. ωB97M-V's barriers are 13 kJ/mol (17%) off on average for molecules in water, and order 49 of 53 clearly different pairs rightly, but its differences are about as far off as the measured ones are large. Against films' etch rates it's 27 kJ/mol (30%) off for Si, Ge and their compounds, and 44 (54%) too low for metals' oxides. It orders only 24 of 35 clear pairs of films rightly, and wrongly makes nitride faster than silica in dilute HF, and Ge slower than Si in H₂O₂.", "In our oxidations by peroxides, ωB97M-V is on average 14 kJ/mol (about 12% of the barrier) above CCSD(T) at 100 highest saddles whose O–O is over 1.7 Å, by up to 49, but on average level with it at 292 shorter ones. So a barrier with a long O–O is probably too high, and its choice between two mechanisms with unlike O–O lengths is unreliable.", "The products' complex is the lowest oxidised form that was found, which may lie further steps beyond the last saddle.", "The etchant's parts start together, and the cost of bringing them together from a dilute bath is left out."], "members": [{"member": "Si(OH)₃–SiH₃", "note": "Oxidation in several steps. Its zero leaves out the coming together of HF and H₂O₂ from a dilute bath, whose free energy is +10 kJ/mol by ωB97M-V at 1 mol/L, from three waters round each.", "ωB97M-V": 98.6, "PBE0-D3(BJ)": 79.5, "r²SCAN-D4": 54.5, "LC-ωPBE-D3(BJ)": 118.4, "ωB97M-V in C-PCM": 98.6}, {"member": "Si(SiH₃)(OH)₂–SiH₃", "note": "Oxidation in several steps. Its zero leaves out the coming together of HF and H₂O₂ from a dilute bath, whose free energy is +10 kJ/mol by ωB97M-V at 1 mol/L, from three waters round each.", "ωB97M-V": 89.4, "PBE0-D3(BJ)": 74.0, "r²SCAN-D4": 60.1, "LC-ωPBE-D3(BJ)": 107.5, "ωB97M-V in C-PCM": 93.6}, {"member": "Si(SiH₃)₂(OH)–SiH₃", "note": "Oxidation in one step. Its zero leaves out the coming together of HF and H₂O₂ from a dilute bath, whose free energy is +10 kJ/mol by ωB97M-V at 1 mol/L, from three waters round each.", "ωB97M-V": 103.5, "PBE0-D3(BJ)": 91.1, "r²SCAN-D4": 61.5, "LC-ωPBE-D3(BJ)": 122.5, "ωB97M-V in C-PCM": 109.5}, {"member": "Si(SiH₃)₃–SiH₃", "note": "Oxidation in several steps. Its zero leaves out the coming together of HF and H₂O₂ from a dilute bath, whose free energy is +10 kJ/mol by ωB97M-V at 1 mol/L, from three waters round each.", "ωB97M-V": 117.3, "PBE0-D3(BJ)": 115.2, "LC-ωPBE-D3(BJ)": 149.3, "ωB97M-V in C-PCM": 132.8}]}, {"quantity": "the path's highest free energy above the separate reactants at 25 °C, in kJ/mol", "methods_and_checks": ["Each cluster is a free molecule, whose name gives the bond that breaks after a dash, or as atoms 1 and 2 of its SMILES, and one step's rate isn't a film's etch rate. The functionals' values are def2-TZVPD single points by PySCF 2.15.1, in SMD water unless another continuum is named, on B3LYP-D4's structures, which a learned potential proposed, and with B3LYP-D4's vibrations. Any CCSD(T) is Psi4 1.11's DLPNO, with MP2's correction to the basis limit and ωB97M-V's solvation. The separate reactants are the cluster alone, and the etchant with its waters, each at 1 mol/L but for water, which is pure. Every method's barrier is along the path whose top is the lowest found by ωB97M-V, though it may start from a minimum beside that path, and every method's highest free energy is on that same path, which needn't be the lowest by the other methods. These calculations missed their check against measurements. ωB97M-V's barriers are 13 kJ/mol (17%) off on average for molecules in water, and order 49 of 53 clearly different pairs rightly, but its differences are about as far off as the measured ones are large. Against films' etch rates it's 27 kJ/mol (30%) off for Si, Ge and their compounds, and 44 (54%) too low for metals' oxides. It orders only 24 of 35 clear pairs of films rightly, and wrongly makes nitride faster than silica in dilute HF, and Ge slower than Si in H₂O₂.", "In our oxidations by peroxides, ωB97M-V is on average 14 kJ/mol (about 12% of the barrier) above CCSD(T) at 100 highest saddles whose O–O is over 1.7 Å, by up to 49, but on average level with it at 292 shorter ones. So a barrier with a long O–O is probably too high, and its choice between two mechanisms with unlike O–O lengths is unreliable.", "The products' complex is the lowest oxidised form that was found, which may lie further steps beyond the last saddle.", "The etchant's parts start together, and the cost of bringing them together from a dilute bath is left out."], "members": [{"member": "Si(OH)₃–SiH₃", "ωB97M-V": 98.6, "PBE0-D3(BJ)": 79.5, "r²SCAN-D4": 54.5, "LC-ωPBE-D3(BJ)": 118.4, "ωB97M-V in C-PCM": 98.6}, {"member": "Si(SiH₃)(OH)₂–SiH₃", "ωB97M-V": 89.4, "PBE0-D3(BJ)": 74.0, "r²SCAN-D4": 60.1, "LC-ωPBE-D3(BJ)": 107.5, "ωB97M-V in C-PCM": 93.6}, {"member": "Si(SiH₃)₂(OH)–SiH₃", "ωB97M-V": 103.5, "PBE0-D3(BJ)": 91.1, "r²SCAN-D4": 61.5, "LC-ωPBE-D3(BJ)": 122.5, "ωB97M-V in C-PCM": 109.5}, {"member": "Si(SiH₃)₃–SiH₃", "ωB97M-V": 117.3, "PBE0-D3(BJ)": 115.2, "LC-ωPBE-D3(BJ)": 149.3, "ωB97M-V in C-PCM": 132.8}]}]}